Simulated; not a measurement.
{"formula": "Ba9SrTi10O30", "space_group": "P4", "property": "the electronic and static permittivities, Born charges and optical vibrations at Γ", "method": {"name": "the dielectric response, starting from the crystal as relaxed in LDA", "program": "our DFT code", "run_in": "LDA", "as_run": ["Our DFT code calculated the response to a field and the vibrations at Γ by perturbation theory in LDA, for the relaxed crystal."], "by_quantity": ["birefringence: LDA, of the electrons alone, at long wavelengths; in size", "refractive index: LDA, of the electrons alone, at long wavelengths"], "in_general": "Perturbation theory gives the electronic permittivity and, except in most magnets, the Born charges. Where it can't take the ground state's functional, another stands in. Harmonic vibrations give the ions' part. Against measurements, r²SCAN's electronic permittivity was typically 5% off (HSE06's 2%), at worst 31% high or 66% low, and the top frequency 3%. Across 120 crystals, r²SCAN's static permittivity was typically 4% off below 20, and 21% above. Our DFT code gives the electrons' response and force constants. A repeat uses VASP. Our own scripts take slopes where runs give only forces or Berry phases, impose symmetry and sum rules, find the modes, and apply Gonze and Lee's formulas.", "caveats": ["But for a few atoms, the crystal's cell is nearly 10 copies of a smaller one. The smaller cell's bands and phonon branches are folded into this one's zone, so a gap may be direct, or a state or mode lie at Γ, only by that folding.", "The real crystal has Ba and Sr at random. This is an ordered model of it, in a supercell of ten formula units."]}, "notes": ["Our DFT code calculated the response to a field and the vibrations at Γ by perturbation theory in LDA, for the relaxed crystal.", "But for a few atoms, the crystal's cell is nearly 10 copies of a smaller one. The smaller cell's bands and phonon branches are folded into this one's zone, so a gap may be direct, or a state or mode lie at Γ, only by that folding."], "caution": "Some of these results are doubtful; see the notes after them.", "structure": {"cell": {"a": 8.764, "c": 7.923}, "sites": [["Ba", "1a", 0, 0, 0], ["Ba", "4d", 0.1995, 0.4006, -0.0002], ["Ba", "4d", 0.1997, 0.4003, 0.5002], ["Sr", "1a", 0, 0, 0.4954], ["Ti", "1b", 0.5, 0.5, 0.2445], ["Ti", "1b", 0.5, 0.5, 0.7442], ["Ti", "4d", 0.0997, 0.7013, 0.2453], ["Ti", "4d", 0.0994, 0.7018, 0.7429], ["O", "1b", 0.5, 0.5, 0.0095], ["O", "1b", 0.5, 0.5, 0.5095], ["O", "2c", 0, 0.5, 0.2577], ["O", "2c", 0, 0.5, 0.7552], ["O", "4d", 0.0986, 0.1976, 0.2602], ["O", "4d", 0.0991, 0.1985, 0.7548], ["O", "4d", 0.0995, 0.7013, 0.0102], ["O", "4d", 0.099, 0.7041, 0.5091], ["O", "4d", 0.3002, 0.6011, 0.2569], ["O", "4d", 0.3, 0.601, 0.7563]], "relaxed_in": "LDA", "starting_structure": "a guess, made by putting Sr on some of the Ba sites of a supercell of BaTiO3"}, "values": {"electronic_permittivity": 6.38, "static_permittivity": null, "refractive_index": 2.526, "birefringence": 0.092, "lowest_optical_vibration_at_Γ_in_cm⁻¹": -90, "highest_vibration_at_Γ_without_the_longitudinal_shift_in_cm⁻¹": 776, "highest_vibration_at_Γ_with_the_longitudinal_shift_in_cm⁻¹": 776}, "notes_on_the_results": {"notes": ["Electronic permittivity ε∞, with the ions held: 6.53 in the plane of a and b and 6.07 along c, with a mean of 6.38. Well below the gap and above the vibrations, the mean gives a refractive index of 2.526, and the birefringence is 0.092, with the lower index for a field along c.", "Born charges in e, as means over directions, with their range over an element's sites: Ba +2.79, Sr +2.60, Ti +6.88 to +6.90, O −3.29 to −3.09.", "The static permittivity is too unsure to count as a result. A vibration at Γ is imaginary, at 90i cm⁻¹, so in LDA the crystal would distort, unless zero-point motion or heat holds it. The ions' response holds only at a minimum. From the electrons and the real vibrations alone, the static permittivity would be 10.2 in the plane of a and b and 47.7 along c, with a mean of 22.7.", "Optical vibrations at Γ, without the longitudinal shift, run from 90i to 776 cm⁻¹, and number 147. The lowest one's kinetic energy is 56% O and 43% Ti, and the highest one's 96% O. With the field that a long polar wave brings, the polar vibrations reach 770 cm⁻¹ at most, so the highest frequency is still the 776 of one that isn't polar.", "By site, the lowest vibration's kinetic energy is 18% Ti3 and 17% Ti4."], "on_the_method": {"caveats": ["The static permittivity is too unsure to count as a result. A vibration at Γ is imaginary, at 90i cm⁻¹, so in LDA the crystal would distort, unless zero-point motion or heat holds it."]}}, "run_times": {"this_calculation": ["Our DFT code, LDA DFPT Γ-point phonons, permittivity and Born charges with their ground state (50 atoms, 36 k-points, 6×6×6 k-mesh for the field's response in a reduced basis): 1.7 h on 16 vCPUs (AMD EPYC)."]}}